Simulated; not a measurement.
{"formula": "Ba3AgBiO6", "space_group": "R-3c", "property": "infrared spectrum", "method": {"name": "r²SCAN, from the harmonic vibrations at Γ and the Born charges", "program": "dft", "known_error": "In our tests of r²SCAN on 200 measured infrared and Raman lines of 41 crystals, half of the frequencies were within 1.6% and nine in ten within 7%, soft ones worst, but no intensity was compared with a measurement."}, "notes": ["By symmetry, the optical modes are 4A1g + 10Eg, seen in Raman spectra alone; 6A2u + 11Eu, seen in infrared spectra alone; and 5A1u + 6A2g, seen in neither.", "Only a few kinds of bond are examined in naming a mode's motion, so it may also stretch others.", "The lines are at their harmonic, transverse frequencies. Stability away from Γ wasn't calculated. Intensities are areas, averaged over directions and for a mole of the formula as it's written. A relative one has the largest as 100, and is null where symmetry forbids the line. Brackets give the direction of the field that is absorbed. Only the main shares of the kinetic energy are given.", "The values leave out spin–orbit coupling.", "The remaining notes are on the crystal's structure and ground state.", "r²SCAN puts Cu's and Ag's filled d levels too high, so such a compound's gap is typically 0.8 to 1.5 eV too narrow, and can close."], "caution": "Some of these results are doubtful; see the notes after them.", "structure": {"cell": {"a": 10.37, "c": 12.42}, "sites": [["Ag", "6a", 0, 0, 0.25], ["Ba", "18e", 0.348, 0, 0.25], ["Bi", "6b", 0, 0, 0], ["O", "36f", 0.02, 0.1765, 0.4009]], "relaxed_in": "r²SCAN", "starting_structure": "a guess, made by putting other elements into another crystal's structure, and relaxing or resizing it with learned potentials"}, "values": {"infrared_active_lines": 17, "strongest_line_cm-1": 263, "its_intensity_km_per_mol": 1478, "total_intensity_km_per_mol": 6877, "highest_polar_longitudinal_frequency_cm-1": 538, "lines": [{"frequency_cm-1": 42, "symmetry": "Eg", "relative_intensity": null, "raman_active": true, "kinetic_energy": "Ag 94%"}, {"frequency_cm-1": 45, "symmetry": "Eu (⊥ c)", "relative_intensity": 1, "raman_active": false, "kinetic_energy": "Ag 79%"}, {"frequency_cm-1": 73, "symmetry": "A2u (∥ c)", "relative_intensity": 1, "raman_active": false, "kinetic_energy": "Ba 70%, Bi 18%"}, {"frequency_cm-1": 73, "symmetry": "Eu (⊥ c)", "relative_intensity": 1, "raman_active": false, "kinetic_energy": "Ba 87%"}, {"frequency_cm-1": 82, "symmetry": "A1g", "relative_intensity": null, "raman_active": true, "kinetic_energy": "Ba 100%"}, {"frequency_cm-1": 87, "symmetry": "A2g", "relative_intensity": null, "raman_active": false, "kinetic_energy": "Ba 96%"}, {"frequency_cm-1": 92, "symmetry": "A1u", "relative_intensity": null, "raman_active": false, "kinetic_energy": "Ba 61%, Bi 35%"}, {"frequency_cm-1": 93, "symmetry": "Eg", "relative_intensity": null, "raman_active": true, "kinetic_energy": "Ba 96%"}, {"frequency_cm-1": 97, "symmetry": "Eu (⊥ c)", "relative_intensity": 2, "raman_active": false, "kinetic_energy": "Ba 48%, Bi 44%"}, {"frequency_cm-1": 104, "symmetry": "A2u (∥ c)", "relative_intensity": 1, "raman_active": false, "kinetic_energy": "Ba 69%, Ag 26%"}, {"frequency_cm-1": 112, "symmetry": "Eg", "relative_intensity": null, "raman_active": true, "kinetic_energy": "Ba 93%"}, {"frequency_cm-1": 121, "symmetry": "A2g", "relative_intensity": null, "raman_active": false, "kinetic_energy": "Ag 50%, Ba 48%", "motion": "stretches Ag–Bi"}, {"frequency_cm-1": 125, "symmetry": "Eg", "relative_intensity": null, "raman_active": true, "kinetic_energy": "Ba 90%"}, {"frequency_cm-1": 126, "symmetry": "Eu (⊥ c)", "relative_intensity": 24, "raman_active": false, "kinetic_energy": "Bi 47%, Ba 36%, O 16%", "motion": "shifts BiO₆ groups"}, {"frequency_cm-1": 138, "symmetry": "A2g", "relative_intensity": null, "raman_active": false, "kinetic_energy": "O 92%", "motion": "turns BiO₆ groups"}, {"frequency_cm-1": 141, "symmetry": "A1u", "relative_intensity": null, "raman_active": false, "kinetic_energy": "Bi 51%, Ba 38%", "motion": "shifts BiO₆ groups"}, {"frequency_cm-1": 146, "symmetry": "Eu (⊥ c)", "relative_intensity": 39, "raman_active": false, "kinetic_energy": "Ba 66%, O 18%, Bi 16%"}, {"frequency_cm-1": 147, "symmetry": "A2g", "relative_intensity": null, "raman_active": false, "kinetic_energy": "Ba 56%, Ag 38%", "motion": "stretches Ag–Bi"}, {"frequency_cm-1": 148, "symmetry": "Eg", "relative_intensity": null, "raman_active": true, "kinetic_energy": "O 94%", "motion": "turns BiO₆ groups"}, {"frequency_cm-1": 164, "symmetry": "A2u (∥ c)", "relative_intensity": 20, "raman_active": false, "kinetic_energy": "Ag 51%, Bi 30%", "motion": "stretches Ag–Bi"}, {"frequency_cm-1": 169, "symmetry": "Eg", "relative_intensity": null, "raman_active": true, "kinetic_energy": "O 92%", "motion": "turns BiO₆ groups"}, {"frequency_cm-1": 180, "symmetry": "A1g", "relative_intensity": null, "raman_active": true, "kinetic_energy": "O 100%", "motion": "turns BiO₆ groups"}, {"frequency_cm-1": 198, "symmetry": "A2u (∥ c)", "relative_intensity": 0, "raman_active": false, "kinetic_energy": "O 97%", "motion": "bends BiO₆ groups"}, {"frequency_cm-1": 209, "symmetry": "Eu (⊥ c)", "relative_intensity": 0, "raman_active": false, "kinetic_energy": "O 98%", "motion": "bends BiO₆ groups"}, {"frequency_cm-1": 242, "symmetry": "A1u", "relative_intensity": null, "raman_active": false, "kinetic_energy": "O 99%", "motion": "bends BiO₆ groups"}, {"frequency_cm-1": 245, "symmetry": "Eu (⊥ c)", "relative_intensity": 25, "raman_active": false, "kinetic_energy": "O 90%", "motion": "bends BiO₆ groups"}, {"frequency_cm-1": 263, "symmetry": "A2u (∥ c)", "relative_intensity": 100, "raman_active": false, "kinetic_energy": "O 82%, Bi 16%", "motion": "bends BiO₆ groups"}, {"frequency_cm-1": 270, "symmetry": "Eu (⊥ c)", "relative_intensity": 96, "raman_active": false, "kinetic_energy": "O 81%, Bi 17%", "motion": "bends BiO₆ groups"}, {"frequency_cm-1": 302, "symmetry": "A2g", "relative_intensity": null, "raman_active": false, "kinetic_energy": "O 99%", "motion": "bends BiO₆ groups"}, {"frequency_cm-1": 305, "symmetry": "Eg", "relative_intensity": null, "raman_active": true, "kinetic_energy": "O 100%", "motion": "bends BiO₆ groups"}, {"frequency_cm-1": 325, "symmetry": "Eg", "relative_intensity": null, "raman_active": true, "kinetic_energy": "O 100%", "motion": "bends BiO₆ groups"}, {"frequency_cm-1": 326, "symmetry": "Eu (⊥ c)", "relative_intensity": 34, "raman_active": false, "kinetic_energy": "O 84%", "motion": "bends BiO₆ groups"}, {"frequency_cm-1": 358, "symmetry": "A1u", "relative_intensity": null, "raman_active": false, "kinetic_energy": "O 90%", "motion": "bends BiO₆ groups"}, {"frequency_cm-1": 368, "symmetry": "A1g", "relative_intensity": null, "raman_active": true, "kinetic_energy": "O 100%", "motion": "bends BiO₆ groups"}, {"frequency_cm-1": 443, "symmetry": "Eg", "relative_intensity": null, "raman_active": true, "kinetic_energy": "O 100%", "motion": "stretches Bi–O antisymmetrically"}, {"frequency_cm-1": 455, "symmetry": "Eu (⊥ c)", "relative_intensity": 9, "raman_active": false, "kinetic_energy": "O 95%", "motion": "stretches Bi–O antisymmetrically"}, {"frequency_cm-1": 457, "symmetry": "A2u (∥ c)", "relative_intensity": 51, "raman_active": false, "kinetic_energy": "O 94%", "motion": "stretches Bi–O antisymmetrically"}, {"frequency_cm-1": 479, "symmetry": "Eg", "relative_intensity": null, "raman_active": true, "kinetic_energy": "O 100%", "motion": "stretches Bi–O antisymmetrically"}, {"frequency_cm-1": 482, "symmetry": "Eu (⊥ c)", "relative_intensity": 61, "raman_active": false, "kinetic_energy": "O 94%", "motion": "stretches Bi–O antisymmetrically"}, {"frequency_cm-1": 485, "symmetry": "A1u", "relative_intensity": null, "raman_active": false, "kinetic_energy": "O 95%", "motion": "stretches Bi–O antisymmetrically"}, {"frequency_cm-1": 544, "symmetry": "A2g", "relative_intensity": null, "raman_active": false, "kinetic_energy": "O 100%", "motion": "stretches Bi–O symmetrically"}, {"frequency_cm-1": 549, "symmetry": "A1g", "relative_intensity": null, "raman_active": true, "kinetic_energy": "O 100%", "motion": "stretches Bi–O symmetrically"}]}, "ground_state": {"method": "r²SCAN", "program": "dft", "energy_above_hull_meV_per_atom": 0, "magnetic_order": "none"}, "notes_on_the_results": {"notes": ["The second strongest line, at 270 cm⁻¹, is 96% as strong as the strongest, so a small error could make them change places.", "The Born charges, as means over directions and each element's atoms, are 1.15 for Ag, 2.78 for Ba, 4.39 for Bi and −2.31 for O. A line's dipole needn't follow from the mean Born charges, since their principal values run from 0.67 to 2.10 for Ag and from −2.88 to −1.91 for O."]}, "run_times": {"this_property": ["r²SCAN DFPT Γ-point phonons, permittivity and Born charges with their ground state (22 atoms, 54 k-points, further k-points of its own for the field's response): 42 s on 16 vCPUs (AMD EPYC)."]}}